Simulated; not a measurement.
{"material": "Pm-3m AuZn(100) on F-43m CdS(110)", "family": "metals on semiconductors and insulators", "design": {"substrate": "CdS F-43m", "film": "AuZn", "fit": 1}, "method": "One abrupt interface between two stoichiometric slabs in vacuum, at 0 K, with the film strained to the substrate. Indices are on the axes of each space group's standard setting. Each crystal was relaxed beforehand in r²SCAN+rVV10 in VASP. The learned potential PET-MAD ranked its faces and endings, and with D3 chose the arrangement, and but for magnetic metals and some other magnets set the film's thinning and inner displacements and each slab's far face, which DFT holds as they are. r²SCAN+rVV10 in our DFT code (PAW, 480 eV, dipole correction) relaxed up to 6 Å on each side of the interface, and the same atoms of each slab alone, for up to three pairs of endings. The values are those of the pair with the highest work of separation less the cost of its two cuts, which is the potential's less what the bare slabs gain in DFT. Band edges are those of the unstrained bulk crystals in HSE06, plus any spin–orbit shift from r²SCAN in VASP, lined up by the atoms' potentials in each slab's middle, and followed to the interface along any field there.", "check_against_measurements": {"summary": "The barriers were compared with published measurements on 249 pairs, whatever face was measured and with a pair's two barriers related by its measured gap, and were 0.45 eV off for electrons and 0.53 for holes (root mean square), with the largest misses on wide gaps. Their differences between two substrates under one metal beat predicting none, though for electrons only narrowly without the gaps of over 5 eV, but those between two metals on one substrate didn't: they were 0.44 eV off against 0.38, though 70% of those measured at 0.2 eV or more had the right sign. The works were compared with those of 62 pairs, mostly from liquid drops on ceramics or glass and then raised by 28% (the median by which the solid metals' calculated surface energies exceed their liquids' measured surface tensions), and were 0.76 J/m² too high on average, most of all on nitrides, SiC and diamond, and their differences were worse than predicting none (1.04 against 0.54 J/m²). The dipole is unchecked. Where two metals' barriers were calculated to differ by 0.65 eV or more, the measured difference was typically a third of that, so a ranking of metals is the calculation's, and may not hold in real contacts. The 25 electron barriers that were calculated at 0.6 eV or less, with 1.5 eV or more for holes, were 0.5 eV too low on average. About a fifth of the library was added after this comparison: most of its magnets, ordered alloys and semimetals, every crystal of over 24 atoms, and those with Pr, Nd or a noble gas. Eleven electron barriers with those metals, seven of them Cr's, were then 0.77 eV off, or 0.43 without Cr on BN, which was 2.2 eV too low. Three more were stopped unfinished.", "properties": {"electron barrier": {"bar": "missed, with an error in a change of substrate of 0.63 eV, against a bar of 0.40 and 1.31 for predicting no change", "least_change_taken_as_resolved": "0.65 eV"}, "hole barrier": {"bar": "missed, with an error in a change of substrate of 0.80 eV, against a bar of 0.40 and 1.71 for predicting no change", "least_change_taken_as_resolved": "0.8 eV"}}, "failed": {"a barrier's change between two metals on one substrate": "an error of 0.44 eV, against a bar of 0.40 and 0.38 for predicting no change", "work of separation": "an error in a change of 1.04 J/m², against a bar of 0.45 and 0.54 for predicting no change"}}, "known_limit": "Against measurements of liquid metals on crystals with a gap, this method's works of separation did worse than predicting no change. They are those of ideal, clean faces, and can be many times the measured ones, above all on diamond, SiC and nitrides. Our DFT code often warns that a k-mesh, which is shifted off Γ, lacks the crystal's symmetry. For 107 bulk crystals with that warning, the HSE06 gaps were within 0.1 eV of VASP's. Its effect on the slabs is untested.", "warnings": ["Nothing tests how far the two crystals would react in time, or whether this interface could be grown. Other faces, endings or oxygen contents can give very different values."], "caution": "Some of these results are doubtful; see the notes after them.", "substrate": {"formula": "CdS", "space_group": "F-43m", "lattice_lengths_A": [5.862, 5.862, 5.862], "face": "(110)", "cells_in_the_ending": 1, "outer_planes_before_relaxing": "CdS, CdS at 2.1 Å", "on_the_relaxed_bare_face": "each element's outermost atom lies at a depth of 0.0 Å for S and 0.7 Å for Cd", "hse06_gap_eV": 2.11, "r2scan_rvv10_gap_without_spin_orbit_coupling_eV": 1.5, "spin_orbit_coupling_included": true, "bare_ionisation_energy_eV": 6.69, "bare_electron_affinity_eV": 4.58}, "film": {"formula": "AuZn", "space_group": "Pm-3m", "lattice_lengths_A": [3.14, 3.14, 3.14], "face": "(100)", "cells_in_the_ending": 1, "outer_planes_before_relaxing": "Zn, Au at 1.6 Å", "on_the_relaxed_bare_face": "each element's outermost atom lies at a depth of 0.0 Å for Zn and 0.8 Å for Au", "note": "The lattice lengths are the unstrained crystal's, and the bare levels the strained film's.", "bare_work_function_eV": 4.37}, "fit": "12 cells of AuZn(100) on 5 of CdS(110), with [01-3] along [1-11], in 121.5 Å² and 206 atoms; the film is strained by +4.4% and −1.6% in the plane and −2.1% along its normal", "values": {"electron_barrier_eV": 0.33, "hole_barrier_eV": 1.78, "work_of_separation_J_per_m2": 1.02, "shortest_distance_across_A": 2.25, "interface_dipole_eV": -0.54}, "standard_errors": {}, "definitions": {"electron_barrier_eV": "The substrate's conduction edge less the Fermi level.", "hole_barrier_eV": "The Fermi level less the substrate's valence edge.", "work_of_separation_J_per_m2": "The energy to part the interface into two relaxed slabs, with the film still strained.", "shortest_distance_across_A": "The shortest distance between an atom of the substrate and one of the film.", "interface_dipole_eV": "How far joining raises the film's levels against the substrate's, from where a common vacuum level puts them."}, "search": ["the learned potential PET-MAD, with D3's dispersion, relaxed 32 placings of 2 pairs of endings, and has a work of separation of 1.06 J/m² for this one", "CdS ends, before relaxing and in one cell of its face, in CdS, CdS at 2.1 Å", "AuZn ends, before relaxing and in one cell of its face, in Zn, Au at 1.6 Å"], "other_endings": ["in the same DFT with AuZn ending in Au, Zn at 1.6 Å, which ranks 0.21 J/m² behind: electron barrier 0.54 eV, hole barrier 1.58 eV, dipole −0.11 eV and work of separation 0.87 J/m², with a bare work function of 5.01 eV for AuZn and Au–S nearest across (its joined cell's furthest atom, of Zn, moved 0.94 Å)"], "bonding": "shortest distance across 2.25 Å (Zn–S, the film's atom first); contacts within 1.17 times their covalent radii and 0.7 Å of both atoms' shortest: Zn–S 4.1 per nm² at 2.25–2.35 Å, Zn–Cd 7.4 per nm² at 2.54–3.10 Å, Au–Cd 3.3 per nm² at 2.81–3.17 Å", "structure": {"cell_A": [[-8.29, 5.862, 0.0], [-4.145, -11.724, 0.0], [0.0, 0.0, 48.0]], "symbols": "Cd S Cd S Cd S Cd S Cd S Cd S Cd S Cd S Cd S Cd S Cd S Cd S Cd S Cd S Cd S Cd S Cd S Cd S Cd S Cd S Cd S Cd S Cd S Cd S Cd S Cd S Cd S Cd S Cd S Cd S Cd S Cd S Cd S Cd S Cd S Cd S Cd S Cd S Cd S Cd S Cd S Cd S Cd S Cd S Cd S Cd S Cd S Cd S Cd S Cd S Cd S Cd S Cd S Cd S Cd S Au Zn Au Zn Au Zn Au Zn Au Zn Au Zn Au Zn Au Zn Au Zn Au Zn Au Zn Au Zn Au Zn Au Zn Au Zn Au Zn Au Zn Au Zn Au Zn Au Zn Au Zn Au Zn Au Zn Au Zn Au Zn Au Zn Au Zn Au Zn Au Zn Au Zn Au Zn Au Zn Au Zn Au Zn Au Zn Au Zn Au Zn Au Zn Au Zn Au Zn Au Zn Au Zn Au Zn Au Zn Au Zn Au Zn Au Zn Au Zn", "substrate_atoms": 110, "positions_from_the_learned_potential_A": [[-8.28, -5.42, 7.88], [-6.21, -4.27, 7.23], [-6.21, -2.9, 9.33], [-8.28, -1.44, 9.49], [-8.29, -5.81, 11.56], [-6.21, -4.35, 11.47], [-6.22, -2.93, 13.57], [-8.29, -1.47, 13.57], [-8.29, -5.86, 15.64], [-6.22, -4.4, 15.64], [-6.22, -2.93, 17.72], [-8.29, -1.47, 17.72], [-8.29, -5.86, 19.79], [-6.22, -4.4, 19.79], [-6.22, -2.93, 21.86], [-8.29, -1.47, 21.86], [-8.25, -5.88, 23.92], [-6.19, -4.42, 23.91], [-6.16, -2.93, 25.94], [-8.23, -1.48, 25.93], [-8.24, -5.97, 28.24], [-6.02, -4.63, 27.82], [-8.28, 0.44, 7.88], [-6.21, 1.59, 7.23], [-6.21, 2.96, 9.33], [-8.28, 4.42, 9.49], [-8.29, 0.05, 11.56], [-6.21, 1.51, 11.47], [-6.22, 2.93, 13.57], [-8.29, 4.4, 13.57], [-8.29, 0.0, 15.64], [-6.22, 1.47, 15.64], [-6.22, 2.93, 17.72], [-8.29, 4.4, 17.72], [-8.29, 0.0, 19.79], [-6.22, 1.47, 19.79], [-6.22, 2.93, 21.86], [-8.29, 4.4, 21.86], [-8.28, 0.03, 23.89], [-6.21, 1.47, 23.92], [-6.24, 3.02, 25.91], [-8.28, 4.49, 25.97], [-8.35, -0.26, 28.15], [-6.32, 1.37, 27.82], [-4.14, -5.42, 7.88], [-2.06, -4.27, 7.23], [-2.07, -2.9, 9.33], [-4.14, -1.44, 9.49], [-4.14, -5.81, 11.56], [-2.07, -4.35, 11.47], [-2.07, -2.93, 13.57], [-4.15, -1.47, 13.57], [-4.15, -5.86, 15.64], [-2.07, -4.4, 15.64], [-2.07, -2.93, 17.72], [-4.15, -1.47, 17.72], [-4.15, -5.86, 19.79], [-2.07, -4.4, 19.79], [-2.07, -2.93, 21.86], [-4.15, -1.47, 21.86], [-4.13, -5.88, 23.94], [-2.07, -4.39, 23.95], [-2.03, -2.88, 25.98], [-4.11, -1.46, 26.04], [-3.88, -6.16, 28.09], [-1.95, -4.35, 28.06], [-4.14, 0.44, 7.88], [-6.21, -10.13, 7.23], [-6.21, -8.76, 9.33], [-8.28, -7.31, 9.49], [-4.14, 0.05, 11.56], [-6.21, -10.21, 11.47], [-6.22, -8.79, 13.57], [-8.29, -7.33, 13.57], [-4.15, 0.0, 15.64], [-2.07, 1.47, 15.64], [-6.22, -8.79, 17.72], [-8.29, -7.33, 17.72], [-4.15, 0.0, 19.79], [-2.07, 1.47, 19.79], [-6.22, -8.79, 21.86], [-8.29, -7.33, 21.86], [-4.16, -0.0, 23.93], [-2.1, 1.49, 23.95], [-6.29, -8.79, 26.01], [-8.31, -7.27, 26.08], [-4.49, -0.38, 28.28], [-2.21, 1.37, 28.08], [-4.14, -11.28, 7.88], [-10.36, -4.27, 7.23], [-10.36, -2.9, 9.33], [-4.14, -7.31, 9.49], [-4.14, -11.68, 11.56], [-10.36, -4.35, 11.47], [-10.36, -2.93, 13.57], [-4.15, -7.33, 13.57], [0.0, 0.0, 15.64], [-10.36, -4.4, 15.64], [-10.36, -2.93, 17.72], [-4.15, -7.33, 17.72], [0.0, 0.0, 19.79], [-10.36, -4.4, 19.79], [-10.36, -2.93, 21.86], [-4.15, -7.33, 21.86], [-4.17, -11.67, 23.86], [-10.34, -4.44, 23.89], [-10.28, -2.94, 25.9], [-4.12, -7.44, 25.96], [-12.25, -5.8, 28.01], [-10.23, -4.16, 28.11], [-5.18, -10.21, 40.77], [-3.1, 0.54, 39.4], [-5.17, -10.2, 37.76], [-3.1, 0.54, 36.26], [-5.25, -10.14, 34.68], [-3.1, 0.52, 33.13], [-4.9, -10.09, 31.67], [-2.84, 0.39, 30.38], [-4.14, 2.49, 40.77], [-6.21, 1.52, 39.4], [-4.13, 2.5, 37.76], [-6.21, 1.52, 36.26], [-4.11, 2.49, 34.67], [-6.14, 1.37, 33.18], [-4.24, 2.39, 31.55], [-6.41, 1.95, 29.98], [-7.25, 3.47, 40.77], [-9.32, 2.49, 39.4], [-7.24, 3.47, 37.76], [-9.32, 2.5, 36.26], [-7.2, 3.42, 34.73], [-9.5, 2.29, 33.28], [-7.44, 3.26, 31.88], [-1.46, -3.55, 30.21], [-2.07, -1.42, 40.77], [-4.14, -2.39, 39.4], [-2.06, -1.41, 37.76], [-4.14, -2.39, 36.26], [-2.04, -1.4, 34.75], [-4.08, -2.3, 33.26], [-1.93, -1.54, 31.79], [-4.01, -2.3, 30.36], [-5.18, -0.44, 40.77], [-7.25, -1.41, 39.4], [-5.17, -0.43, 37.76], [-7.25, -1.41, 36.26], [-5.12, -0.41, 34.79], [-7.17, -1.25, 33.26], [-5.41, -0.25, 31.07], [-7.51, -1.66, 30.17], [-8.29, 0.54, 40.77], [-10.36, -0.44, 39.4], [-8.28, 0.54, 37.76], [-10.35, -0.44, 36.26], [-8.27, 0.56, 34.78], [-10.42, -0.41, 33.25], [-8.28, 0.53, 31.54], [-10.33, -0.57, 30.36], [-3.1, -4.35, 40.77], [-5.17, -5.32, 39.4], [-3.1, -4.34, 37.76], [-5.17, -5.32, 36.26], [-3.24, -4.39, 34.73], [-5.61, -5.65, 32.78], [-3.46, -4.52, 31.73], [-5.58, -4.84, 30.05], [-6.21, -3.37, 40.77], [-8.28, -4.34, 39.4], [-6.21, -3.36, 37.76], [-8.28, -4.34, 36.26], [-6.15, -3.39, 34.71], [-8.19, -4.41, 33.34], [-6.15, -3.12, 31.83], [-8.24, -4.3, 30.58], [-9.32, -2.39, 40.77], [-11.39, -3.37, 39.4], [-9.31, -2.39, 37.76], [-11.39, -3.37, 36.26], [-9.3, -2.36, 34.8], [-11.44, -3.22, 33.34], [-9.33, -2.41, 31.95], [-11.12, -3.28, 30.11], [-4.14, -7.28, 40.77], [-6.21, -8.25, 39.4], [-4.13, -7.27, 37.76], [-6.21, -8.25, 36.26], [-4.3, -7.19, 34.64], [-6.3, -8.21, 32.95], [-4.48, -7.2, 30.63], [-6.28, -8.82, 29.8], [-7.25, -6.3, 40.77], [-9.32, -7.28, 39.4], [-7.24, -6.3, 37.76], [-9.32, -7.27, 36.26], [-7.24, -6.37, 34.75], [-9.26, -7.29, 33.14], [-7.37, -6.71, 30.83], [-9.83, -7.22, 30.29], [-10.36, -5.33, 40.77], [-8.28, 5.42, 39.4], [-10.35, -5.32, 37.76], [-8.28, 5.43, 36.26], [-10.35, -5.33, 34.79], [-8.25, 5.45, 33.31], [-10.34, -5.18, 31.91], [-8.18, 5.29, 30.47]], "relaxed_positions_A": [[-8.28, -5.42, 7.88], [-6.21, -4.27, 7.23], [-6.21, -2.9, 9.33], [-8.28, -1.44, 9.49], [-8.29, -5.81, 11.56], [-6.21, -4.35, 11.47], [-6.22, -2.93, 13.57], [-8.29, -1.47, 13.57], [-8.29, -5.86, 15.64], [-6.22, -4.4, 15.64], [-6.22, -2.93, 17.72], [-8.29, -1.47, 17.72], [-8.29, -5.86, 19.79], [-6.22, -4.4, 19.79], [-6.22, -2.93, 21.86], [-8.29, -1.47, 21.86], [-8.25, -5.87, 23.93], [-6.19, -4.41, 23.91], [-6.16, -2.93, 25.98], [-8.23, -1.48, 25.98], [-8.24, -5.98, 28.22], [-6.0, -4.69, 27.8], [-8.28, 0.44, 7.88], [-6.21, 1.59, 7.23], [-6.21, 2.96, 9.33], [-8.28, 4.42, 9.49], [-8.29, 0.05, 11.56], [-6.21, 1.51, 11.47], [-6.22, 2.93, 13.57], [-8.29, 4.4, 13.57], [-8.29, 0.0, 15.64], [-6.22, 1.47, 15.64], [-6.22, 2.93, 17.72], [-8.29, 4.4, 17.72], [-8.29, 0.0, 19.79], [-6.22, 1.47, 19.79], [-6.22, 2.93, 21.86], [-8.29, 4.4, 21.86], [-8.28, 0.0, 23.93], [-6.21, 1.46, 23.9], [-6.22, 3.0, 25.91], [-8.26, 4.47, 25.92], [-8.32, -0.17, 28.18], [-6.24, 1.35, 27.81], [-4.14, -5.42, 7.88], [-2.06, -4.27, 7.23], [-2.07, -2.9, 9.33], [-4.14, -1.44, 9.49], [-4.14, -5.81, 11.56], [-2.07, -4.35, 11.47], [-2.07, -2.93, 13.57], [-4.15, -1.47, 13.57], [-4.15, -5.86, 15.64], [-2.07, -4.4, 15.64], [-2.07, -2.93, 17.72], [-4.15, -1.47, 17.72], [-4.15, -5.86, 19.79], [-2.07, -4.4, 19.79], [-2.07, -2.93, 21.86], [-4.15, -1.47, 21.86], [-4.13, -5.88, 23.95], [-2.06, -4.41, 23.92], [-2.03, -2.86, 25.93], [-4.12, -1.45, 26.02], [-3.82, -6.14, 28.09], [-1.96, -4.31, 27.99], [-4.14, 0.44, 7.88], [-6.21, -10.13, 7.23], [-6.21, -8.76, 9.33], [-8.28, -7.31, 9.49], [-4.14, 0.05, 11.56], [-6.21, -10.21, 11.47], [-6.22, -8.79, 13.57], [-8.29, -7.33, 13.57], [-4.15, 0.0, 15.64], [-2.07, 1.47, 15.64], [-6.22, -8.79, 17.72], [-8.29, -7.33, 17.72], [-4.15, 0.0, 19.79], [-2.07, 1.47, 19.79], [-6.22, -8.79, 21.86], [-8.29, -7.33, 21.86], [-4.15, 0.0, 23.94], [-2.09, 1.49, 23.93], [-6.27, -8.78, 26.01], [-8.3, -7.28, 26.04], [-4.36, -0.36, 28.29], [-2.18, 1.37, 28.03], [-4.14, -11.28, 7.88], [-10.36, -4.27, 7.23], [-10.36, -2.9, 9.33], [-4.14, -7.31, 9.49], [-4.14, -11.68, 11.56], [-10.36, -4.35, 11.47], [-10.36, -2.93, 13.57], [-4.15, -7.33, 13.57], [0.0, 0.0, 15.64], [-10.36, -4.4, 15.64], [-10.36, -2.93, 17.72], [-4.15, -7.33, 17.72], [0.0, 0.0, 19.79], [-10.36, -4.4, 19.79], [-10.36, -2.93, 21.86], [-4.15, -7.33, 21.86], [-4.15, -11.65, 23.86], [-10.32, -4.42, 23.9], [-10.27, -2.95, 25.94], [-4.1, -7.44, 25.96], [-12.28, -5.87, 28.01], [-10.27, -4.2, 28.13], [-5.18, -10.23, 40.84], [-3.1, 0.52, 39.47], [-5.17, -10.22, 37.83], [-3.1, 0.52, 36.33], [-5.33, -10.15, 34.72], [-3.17, 0.44, 33.22], [-4.87, -10.08, 31.7], [-2.86, 0.32, 30.51], [-4.14, 2.47, 40.84], [-6.21, 1.5, 39.47], [-4.13, 2.48, 37.83], [-6.21, 1.5, 36.33], [-4.11, 2.49, 34.72], [-6.16, 1.34, 33.22], [-4.21, 2.34, 31.6], [-6.3, 2.08, 29.94], [-7.25, 3.45, 40.84], [-9.32, 2.48, 39.47], [-7.24, 3.46, 37.83], [-9.32, 2.48, 36.33], [-7.18, 3.41, 34.81], [-9.43, 2.16, 33.23], [-7.36, 3.31, 31.97], [-1.61, -3.51, 30.14], [-2.07, -1.44, 40.84], [-4.14, -2.41, 39.47], [-2.06, -1.43, 37.83], [-4.14, -2.41, 36.33], [-2.02, -1.47, 34.82], [-4.1, -2.31, 33.29], [-1.91, -1.62, 31.88], [-4.02, -2.25, 30.41], [-5.18, -0.46, 40.84], [-7.25, -1.43, 39.47], [-5.17, -0.45, 37.83], [-7.25, -1.43, 36.33], [-5.16, -0.44, 34.86], [-7.21, -1.19, 33.21], [-5.49, -0.24, 31.08], [-7.63, -1.72, 30.21], [-8.29, 0.52, 40.84], [-10.36, -0.46, 39.47], [-8.28, 0.53, 37.83], [-10.35, -0.45, 36.33], [-8.26, 0.53, 34.85], [-10.42, -0.41, 33.27], [-8.23, 0.66, 31.24], [-10.36, -0.62, 30.48], [-3.1, -4.37, 40.84], [-5.17, -5.34, 39.47], [-3.1, -4.36, 37.83], [-5.17, -5.34, 36.33], [-3.19, -4.38, 34.78], [-5.65, -5.65, 32.79], [-3.5, -4.55, 31.74], [-5.64, -4.84, 30.06], [-6.21, -3.39, 40.84], [-8.28, -4.36, 39.47], [-6.21, -3.38, 37.83], [-8.28, -4.36, 36.33], [-6.14, -3.4, 34.75], [-8.2, -4.43, 33.4], [-6.17, -3.11, 31.85], [-8.27, -4.35, 30.64], [-9.32, -2.41, 40.84], [-11.39, -3.39, 39.47], [-9.31, -2.41, 37.83], [-11.39, -3.38, 36.33], [-9.3, -2.36, 34.86], [-11.47, -3.27, 33.48], [-9.39, -2.45, 32.03], [-11.12, -3.29, 30.12], [-4.14, -7.3, 40.84], [-6.21, -8.27, 39.47], [-4.13, -7.29, 37.83], [-6.21, -8.27, 36.33], [-4.32, -7.16, 34.65], [-6.29, -8.21, 32.96], [-4.53, -7.21, 30.59], [-6.29, -8.93, 29.82], [-7.25, -6.32, 40.84], [-9.32, -7.29, 39.47], [-7.24, -6.31, 37.83], [-9.32, -7.29, 36.33], [-7.23, -6.38, 34.8], [-9.19, -7.28, 33.13], [-7.4, -6.78, 30.81], [-9.87, -7.15, 30.24], [-10.36, -5.34, 40.84], [-8.28, 5.41, 39.47], [-10.35, -5.34, 37.83], [-8.28, 5.41, 36.33], [-10.32, -5.38, 34.86], [-8.28, 5.44, 33.38], [-10.4, -5.22, 31.95], [-8.24, 5.26, 30.47]], "largest_force_eV_per_A": 0.043}, "notes_on_the_results": {"warnings": ["The joined cell has rearranged, moving an atom of Au in AuZn by 1.2 Å, and another search could end elsewhere.", "Alone, the slab of AuZn has rearranged, moving an atom of Au by 2.0 Å. Its bare levels are that slab's, and the work is measured against it."]}, "run_times": ["structure search with the learned potential PET-MAD and D3 (206 atoms): 531 s on 16 vCPUs (AMD EPYC).", "r²SCAN+rVV10 potentials and edges of a bulk crystal in our DFT code (2 atoms): 13 s on 16 vCPUs (Intel Xeon).", "HSE06 band edges of a bulk crystal in our DFT code (2 atoms): 7 s on 16 vCPUs (Intel Xeon).", "r²SCAN+rVV10 relaxation of a slab in our DFT code, 5 runs (96 to 206 atoms): 158 to 1,801 s each on 16 vCPUs (AMD EPYC, Intel Xeon).", "r²SCAN+rVV10 single point of a slab in our DFT code, 2 runs (206 atoms): 474 to 633 s each on 60 vCPUs (AMD EPYC).", "r²SCAN+rVV10 single point of a slab in our DFT code, 3 runs (96 to 110 atoms): 154 to 179 s each on 16 vCPUs (AMD EPYC)."]}